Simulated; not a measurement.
{"material": "P-3m1 Ni₂In₃(10-10) on F-43m AlAs(110)", "family": "metals on semiconductors and insulators", "design": {"substrate": "AlAs", "film": "Ni2In3", "fit": 1}, "method": "One abrupt interface between two stoichiometric slabs in vacuum, at 0 K, with the film strained to the substrate. Indices are on the axes of each space group's standard setting. Each crystal was relaxed beforehand in r²SCAN+rVV10 in VASP. The learned potential PET-MAD ranked its faces and endings, and with D3 chose the arrangement, and but for magnetic metals and some other magnets set the film's thinning and inner displacements and each slab's far face, which DFT holds as they are. r²SCAN+rVV10 in our DFT code (PAW, 480 eV, dipole correction) relaxed up to 6 Å on each side of the interface, and the same atoms of each slab alone, for up to three pairs of endings. The values are those of the pair with the highest work of separation less the cost of its two cuts, which is the potential's less what the bare slabs gain in DFT. Band edges are those of the unstrained bulk crystals in HSE06, plus any spin–orbit shift from r²SCAN in VASP, lined up by the atoms' potentials in each slab's middle, and followed to the interface along any field there.", "check_against_measurements": {"summary": "The barriers were compared with published measurements on 249 pairs, whatever face was measured and with a pair's two barriers related by its measured gap, and were 0.45 eV off for electrons and 0.53 for holes (root mean square), with the largest misses on wide gaps. Their differences between two substrates under one metal beat predicting none, though for electrons only narrowly without the gaps of over 5 eV, but those between two metals on one substrate didn't: they were 0.44 eV off against 0.38, though 70% of those measured at 0.2 eV or more had the right sign. The works were compared with those of 62 pairs, mostly from liquid drops on ceramics or glass and then raised by 28% (the median by which the solid metals' calculated surface energies exceed their liquids' measured surface tensions), and were 0.76 J/m² too high on average, most of all on nitrides, SiC and diamond, and their differences were worse than predicting none (1.04 against 0.54 J/m²). The dipole is unchecked. Where two metals' barriers were calculated to differ by 0.65 eV or more, the measured difference was typically a third of that, so a ranking of metals is the calculation's, and may not hold in real contacts. The 25 electron barriers that were calculated at 0.6 eV or less, with 1.5 eV or more for holes, were 0.5 eV too low on average. About a fifth of the library was added after this comparison: most of its magnets, ordered alloys and semimetals, every crystal of over 24 atoms, and those with Pr, Nd or a noble gas. Eleven electron barriers with those metals, seven of them Cr's, were then 0.77 eV off, or 0.43 without Cr on BN, which was 2.2 eV too low. Three more were stopped unfinished.", "properties": {"electron barrier": {"bar": "missed, with an error in a change of substrate of 0.63 eV, against a bar of 0.40 and 1.31 for predicting no change", "least_change_taken_as_resolved": "0.65 eV"}, "hole barrier": {"bar": "missed, with an error in a change of substrate of 0.80 eV, against a bar of 0.40 and 1.71 for predicting no change", "least_change_taken_as_resolved": "0.8 eV"}}, "failed": {"a barrier's change between two metals on one substrate": "an error of 0.44 eV, against a bar of 0.40 and 0.38 for predicting no change", "work of separation": "an error in a change of 1.04 J/m², against a bar of 0.45 and 0.54 for predicting no change"}}, "known_limit": "Against measurements of liquid metals on crystals with a gap, this method's works of separation did worse than predicting no change. They are those of ideal, clean faces, and can be many times the measured ones, above all on diamond, SiC and nitrides. Our DFT code often warns that a k-mesh, which is shifted off Γ, lacks the crystal's symmetry. For 107 bulk crystals with that warning, the HSE06 gaps were within 0.1 eV of VASP's. Its effect on the slabs is untested.", "warnings": ["Nothing tests how far the two crystals would react in time, or whether this interface could be grown. Other faces, endings or oxygen contents can give very different values."], "caution": "Some of these results are doubtful; see the notes after them.", "substrate": {"formula": "AlAs", "space_group": "F-43m", "lattice_lengths_A": [5.667, 5.667, 5.667], "face": "(110)", "cells_in_the_ending": 1, "outer_planes_before_relaxing": "AlAs, AlAs at 2.0 Å", "on_the_relaxed_bare_face": "each element's outermost atom lies at a depth of 0.0 Å for As and 0.7 Å for Al", "hse06_gap_eV": 1.98, "r2scan_rvv10_gap_without_spin_orbit_coupling_eV": 1.76, "spin_orbit_coupling_included": true, "bare_ionisation_energy_eV": 5.74, "bare_electron_affinity_eV": 3.76}, "film": {"formula": "Ni2In3", "space_group": "P-3m1", "lattice_lengths_A": [4.377, 4.377, 5.264], "face": "(10-10)", "cells_in_the_ending": 1, "outer_planes_before_relaxing": "NiIn, NiIn at 1.3 Å, In at 2.5 Å", "on_the_relaxed_bare_face": "each element's outermost atom lies at a depth of 0.0 Å for In and 0.2 Å for Ni", "note": "The lattice lengths are the unstrained crystal's, and the bare levels the strained film's.", "bare_work_function_eV": 4.33}, "fit": "4 cells of Ni₂In₃(10-10) on 4 of AlAs(110), with [1-21-3] along [1-1-2], in 90.8 Å² and 152 atoms; the film is strained by +1.5% and −2.9% in the plane and +0.7% along its normal", "values": {"electron_barrier_eV": 0.89, "hole_barrier_eV": 1.09, "work_of_separation_J_per_m2": 1.4, "shortest_distance_across_A": 2.34, "interface_dipole_eV": -0.33}, "standard_errors": {}, "definitions": {"electron_barrier_eV": "The substrate's conduction edge less the Fermi level.", "hole_barrier_eV": "The Fermi level less the substrate's valence edge.", "work_of_separation_J_per_m2": "The energy to part the interface into two relaxed slabs, with the film still strained.", "shortest_distance_across_A": "The shortest distance between an atom of the substrate and one of the film.", "interface_dipole_eV": "How far joining raises the film's levels against the substrate's, from where a common vacuum level puts them."}, "search": ["the learned potential PET-MAD, with D3's dispersion, relaxed 32 placings of 2 pairs of endings, and has a work of separation of 1.42 J/m² for this one", "AlAs ends, before relaxing and in one cell of its face, in AlAs, AlAs at 2.0 Å", "Ni₂In₃ ends, before relaxing and in one cell of its face, in NiIn, NiIn at 1.3 Å, In at 2.5 Å"], "other_endings": ["in the same DFT with Ni₂In₃ ending in In, NiIn at 1.3 Å, NiIn at 2.5 Å, which ranks 0.50 J/m² behind: electron barrier 1.00 eV, hole barrier 0.98 eV, dipole −0.57 eV and work of separation 0.90 J/m², with a bare work function of 4.19 eV for Ni₂In₃ and In–As nearest across (its joined cell's furthest atom, of As, moved 0.50 Å)"], "bonding": "shortest distance across 2.34 Å (Ni–As, the film's atom first); contacts within 1.17 times their covalent radii and 0.7 Å of both atoms' shortest: Ni–As 6.6 per nm² at 2.34–2.65 Å, Ni–Al 6.6 per nm² at 2.36–2.55 Å, In–As 3.3 per nm² at 2.62–2.74 Å, In–Al 3.3 per nm² at 2.81–2.98 Å", "structure": {"cell_A": [[4.007, 5.667, 0.0], [-12.022, 5.667, 0.0], [0.0, 0.0, 46.08]], "symbols": "Al As Al As Al As Al As Al As Al As Al As Al As Al As Al As Al As Al As Al As Al As Al As Al As Al As Al As Al As Al As Al As Al As Al As Al As Al As Al As Al As Al As Al As Al As Al As Al As Al As Al As Al As Al As In Ni In Ni In In Ni In Ni In In Ni In Ni In In Ni In Ni In In Ni In Ni In In Ni In Ni In In Ni In Ni In In Ni In Ni In In Ni In Ni In In Ni In Ni In In Ni In Ni In In Ni In Ni In In Ni In Ni In In Ni In Ni In In Ni In Ni In In Ni In Ni In", "substrate_atoms": 72, "positions_from_the_learned_potential_A": [[-8.02, 5.24, 7.72], [-6.01, 9.75, 7.04], [-6.01, 8.52, 9.16], [-8.02, 7.09, 9.27], [-8.01, 5.65, 11.28], [-6.01, 9.89, 11.24], [-6.01, 8.5, 13.26], [-8.01, 7.08, 13.26], [-8.01, 5.67, 15.26], [-6.01, 9.92, 15.26], [-6.01, 8.5, 17.27], [-8.01, 7.08, 17.27], [-8.03, 5.66, 19.24], [-6.04, 9.92, 19.32], [-6.04, 8.44, 21.29], [-8.06, 7.03, 21.28], [-8.15, 5.44, 23.17], [-5.78, 9.27, 23.68], [-4.01, 5.24, 7.72], [-6.01, 4.08, 7.04], [-6.01, 2.85, 9.16], [-4.01, 7.09, 9.27], [-4.01, 5.65, 11.28], [-6.01, 4.22, 11.24], [-2.0, 8.5, 13.26], [-4.01, 7.08, 13.26], [-4.01, 5.67, 15.26], [-6.01, 4.25, 15.26], [-6.01, 2.83, 17.27], [-4.01, 7.08, 17.27], [-4.0, 5.66, 19.25], [-6.01, 4.27, 19.22], [-2.0, 8.48, 21.14], [-4.02, 7.1, 21.23], [-4.22, 6.03, 23.45], [-5.95, 4.28, 23.08], [-8.02, 10.91, 7.72], [2.0, 4.08, 7.04], [2.0, 2.85, 9.16], [-0.0, 1.43, 9.27], [-8.01, 11.32, 11.28], [2.0, 4.22, 11.24], [2.0, 2.83, 13.26], [-0.0, 1.42, 13.26], [-0.0, 0.0, 15.26], [2.0, 4.25, 15.26], [2.0, 2.83, 17.27], [0.0, 1.42, 17.27], [0.02, 0.05, 19.27], [2.03, 4.31, 19.23], [2.05, 2.91, 21.21], [0.06, 1.49, 21.3], [-11.53, 5.57, 23.14], [2.17, 4.61, 23.04], [-0.0, 5.24, 7.72], [-2.01, 4.08, 7.04], [-2.0, 2.85, 9.16], [-0.0, 7.09, 9.27], [0.0, 5.65, 11.28], [-2.0, 4.22, 11.24], [-2.0, 2.83, 13.26], [0.0, 7.08, 13.26], [-0.0, 5.67, 15.26], [-2.0, 4.25, 15.26], [-2.0, 2.83, 17.27], [0.0, 7.08, 17.27], [-0.01, 5.67, 19.3], [-2.0, 4.23, 19.26], [-2.06, 2.79, 21.24], [-0.04, 7.04, 21.37], [-0.31, 5.98, 23.64], [-2.29, 4.44, 23.01], [-6.25, 9.31, 39.04], [-6.14, 7.07, 37.75], [-8.66, 6.37, 37.9], [-5.25, 9.57, 36.48], [-6.76, 4.63, 36.42], [-10.43, 5.85, 35.22], [-5.67, 4.93, 33.93], [-8.19, 4.2, 33.93], [-4.73, 7.44, 32.68], [-2.21, 8.17, 32.67], [-5.95, 9.38, 31.41], [-6.16, 7.06, 30.13], [-8.68, 6.34, 30.14], [-5.26, 9.59, 28.91], [-6.7, 4.64, 28.93], [-5.44, 7.25, 27.69], [-5.68, 5.03, 26.31], [-8.05, 4.12, 26.45], [-4.82, 7.55, 25.15], [-2.19, 8.08, 24.95], [-0.24, 6.47, 39.04], [-0.13, 4.24, 37.75], [-2.65, 3.54, 37.9], [0.76, 6.74, 36.48], [-0.75, 1.8, 36.42], [-4.41, 3.02, 35.22], [0.34, 2.09, 33.93], [-2.18, 1.37, 33.93], [1.28, 4.61, 32.68], [-8.22, 11.0, 32.67], [0.06, 6.54, 31.41], [-0.15, 4.23, 30.13], [-2.67, 3.5, 30.14], [0.74, 6.78, 28.84], [-0.73, 1.76, 28.87], [0.68, 4.35, 27.61], [0.22, 1.94, 26.42], [-2.32, 1.38, 26.29], [1.12, 4.78, 25.13], [-8.45, 10.58, 25.86], [0.76, 2.22, 39.04], [-11.15, 5.66, 37.75], [2.36, 4.95, 37.9], [1.76, 2.49, 36.48], [-7.76, 8.88, 36.42], [0.59, 4.43, 35.22], [-6.67, 9.18, 33.93], [-9.2, 8.46, 33.93], [-9.74, 6.03, 32.68], [-7.22, 6.75, 32.67], [1.06, 2.29, 31.41], [-11.17, 5.64, 30.13], [2.34, 4.92, 30.14], [-10.28, 8.13, 28.96], [-7.8, 8.89, 28.64], [-10.22, 5.95, 27.57], [-6.48, 9.16, 26.29], [-10.14, 8.09, 24.58], [-9.91, 5.67, 24.89], [-7.43, 6.92, 25.44], [-5.25, 5.06, 39.04], [-5.14, 2.82, 37.75], [-3.65, 7.79, 37.9], [-4.25, 5.32, 36.48], [-1.75, 6.05, 36.42], [-5.42, 7.27, 35.22], [-0.66, 6.34, 33.93], [-3.18, 5.62, 33.93], [-3.73, 3.19, 32.68], [-1.21, 3.92, 32.67], [-4.95, 5.13, 31.41], [-5.16, 2.81, 30.13], [-3.67, 7.75, 30.14], [-4.2, 5.31, 28.9], [-1.69, 6.03, 28.85], [-4.51, 3.02, 27.49], [-0.69, 6.3, 26.15], [-3.22, 5.71, 26.39], [-3.96, 3.9, 24.68], [-1.24, 3.75, 25.3]], "relaxed_positions_A": [[-8.02, 5.24, 7.72], [-6.01, 9.75, 7.04], [-6.01, 8.52, 9.16], [-8.02, 7.09, 9.27], [-8.01, 5.65, 11.28], [-6.01, 9.89, 11.24], [-6.01, 8.5, 13.26], [-8.01, 7.08, 13.26], [-8.01, 5.67, 15.26], [-6.01, 9.92, 15.26], [-6.01, 8.5, 17.27], [-8.01, 7.08, 17.27], [-8.03, 5.65, 19.25], [-6.04, 9.91, 19.32], [-6.05, 8.45, 21.31], [-8.05, 7.01, 21.28], [-8.15, 5.4, 23.17], [-5.79, 9.26, 23.7], [-4.01, 5.24, 7.72], [-6.01, 4.08, 7.04], [-6.01, 2.85, 9.16], [-4.01, 7.09, 9.27], [-4.01, 5.65, 11.28], [-6.01, 4.22, 11.24], [-2.0, 8.5, 13.26], [-4.01, 7.08, 13.26], [-4.01, 5.67, 15.26], [-6.01, 4.25, 15.26], [-6.01, 2.83, 17.27], [-4.01, 7.08, 17.27], [-4.0, 5.67, 19.27], [-6.01, 4.27, 19.21], [-1.98, 8.49, 21.16], [-4.02, 7.13, 21.22], [-4.19, 6.04, 23.45], [-5.93, 4.32, 23.08], [-8.02, 10.91, 7.72], [2.0, 4.08, 7.04], [2.0, 2.85, 9.16], [-0.0, 1.43, 9.27], [-8.01, 11.32, 11.28], [2.0, 4.22, 11.24], [2.0, 2.83, 13.26], [0.0, 1.42, 13.26], [0.0, 0.0, 15.26], [2.0, 4.25, 15.26], [2.0, 2.83, 17.27], [0.0, 1.42, 17.27], [0.02, 0.05, 19.29], [2.03, 4.29, 19.25], [2.06, 2.9, 21.25], [0.06, 1.5, 21.29], [-11.6, 5.63, 23.19], [2.15, 4.63, 23.04], [-0.0, 5.24, 7.72], [-2.01, 4.08, 7.04], [-2.0, 2.85, 9.16], [-0.0, 7.09, 9.27], [0.0, 5.65, 11.28], [-2.0, 4.22, 11.24], [-2.0, 2.83, 13.26], [0.0, 7.08, 13.26], [0.0, 5.67, 15.26], [-2.0, 4.25, 15.26], [-2.0, 2.83, 17.27], [0.0, 7.08, 17.27], [-0.0, 5.67, 19.31], [-2.0, 4.23, 19.26], [-2.06, 2.81, 21.26], [-0.01, 7.04, 21.37], [-0.3, 5.99, 23.65], [-2.26, 4.47, 23.01], [-6.25, 9.28, 39.05], [-6.14, 7.05, 37.76], [-8.66, 6.35, 37.9], [-5.25, 9.55, 36.49], [-6.76, 4.61, 36.42], [-10.42, 5.83, 35.23], [-5.66, 4.91, 33.93], [-8.19, 4.18, 33.93], [-4.73, 7.42, 32.69], [-2.21, 8.15, 32.68], [-5.94, 9.36, 31.41], [-6.16, 7.04, 30.14], [-8.68, 6.32, 30.14], [-5.27, 9.59, 28.92], [-6.7, 4.62, 28.94], [-5.42, 7.26, 27.69], [-5.68, 5.03, 26.34], [-8.06, 4.13, 26.46], [-4.79, 7.56, 25.16], [-2.19, 8.1, 24.96], [-0.24, 6.45, 39.05], [-0.12, 4.22, 37.76], [-2.65, 3.51, 37.9], [0.76, 6.72, 36.49], [-0.74, 1.78, 36.42], [-4.41, 2.99, 35.23], [0.35, 2.07, 33.93], [-2.18, 1.35, 33.93], [1.28, 4.59, 32.69], [-8.22, 10.98, 32.68], [0.07, 6.52, 31.41], [-0.15, 4.21, 30.14], [-2.67, 3.48, 30.14], [0.72, 6.77, 28.88], [-0.73, 1.73, 28.89], [0.68, 4.33, 27.6], [0.19, 1.9, 26.43], [-2.32, 1.37, 26.33], [1.12, 4.8, 25.13], [-8.47, 10.55, 25.94], [0.76, 2.2, 39.05], [-11.14, 5.64, 37.76], [2.36, 4.93, 37.9], [1.76, 2.47, 36.49], [-7.76, 8.86, 36.42], [0.6, 4.41, 35.23], [-6.67, 9.16, 33.93], [-9.19, 8.43, 33.93], [-9.74, 6.01, 32.69], [-7.22, 6.73, 32.68], [1.07, 2.27, 31.41], [-11.17, 5.62, 30.14], [2.34, 4.9, 30.14], [-10.27, 8.12, 28.97], [-7.79, 8.87, 28.66], [-10.2, 5.96, 27.57], [-6.48, 9.14, 26.25], [-10.12, 8.1, 24.66], [-9.94, 5.64, 24.89], [-7.41, 6.9, 25.44], [-5.25, 5.03, 39.05], [-5.13, 2.8, 37.76], [-3.65, 7.76, 37.9], [-4.25, 5.3, 36.49], [-1.75, 6.03, 36.42], [-5.41, 7.24, 35.23], [-0.66, 6.32, 33.93], [-3.18, 5.6, 33.93], [-3.73, 3.17, 32.69], [-1.21, 3.9, 32.68], [-4.94, 5.11, 31.41], [-5.16, 2.79, 30.14], [-3.67, 7.73, 30.14], [-4.21, 5.29, 28.91], [-1.69, 6.01, 28.84], [-4.5, 3.01, 27.48], [-0.7, 6.29, 26.16], [-3.21, 5.7, 26.38], [-3.96, 3.89, 24.7], [-1.23, 3.73, 25.3]], "largest_force_eV_per_A": 0.016}, "notes_on_the_results": {"warnings": ["The joined cell has rearranged, moving an atom of In in Ni₂In₃ by 1.9 Å, and another search could end elsewhere."]}, "run_times": ["structure search with the learned potential PET-MAD and D3 (152 atoms): 442 s on 16 vCPUs (AMD EPYC).", "r²SCAN+rVV10 potentials and edges of a bulk crystal in our DFT code (2 atoms): 4 s on 16 vCPUs (AMD EPYC).", "HSE06 band edges of a bulk crystal in our DFT code (2 atoms): 6 s on 16 vCPUs (AMD EPYC).", "r²SCAN+rVV10 relaxation of a slab in our DFT code, 5 runs (72 to 152 atoms): 69 to 567 s each on 16 vCPUs (Intel Xeon).", "r²SCAN+rVV10 single point of a slab in our DFT code, 2 runs (152 atoms): 374 to 413 s each on 60 vCPUs (Intel Xeon).", "r²SCAN+rVV10 single point of a slab in our DFT code, 3 runs (72 to 80 atoms): 154 to 309 s each on 16 vCPUs (Intel Xeon)."]}